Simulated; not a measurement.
{"formula": "KGeBr3", "space_group": "Pna2_1", "property": "Bader charges", "method": {"name": "r²SCAN+rVV10, with Bader's analysis of the density", "program": "our DFT code", "known_error": "In our tests on over 100 crystals, our DFT code's and VASP's mean charges of an element differed by 0.01 e in the median, and by about 0.3 e at most, in perchlorates, where our DFT code's match a calculation with all the electrons."}, "notes": ["A Bader charge is not an oxidation state: in a salt it's usually smaller, and in an alloy it also counts how the atoms share the space.", "Our own script averages the atoms' charges, and gives any maximum of the density on a bond between two like atoms of a non-metal or metalloid to those atoms.", "The remaining notes are on the crystal's structure and ground state.", "The gap of a halide in r²SCAN+rVV10 is typically 25 to 35% too narrow, by our tests."], "structure": {"cell": {"a": 8.149, "b": 7.258, "c": 10.865}, "sites": [["K", "4a", 0.1041, 0.0454, 0], ["Ge", "4a", 0.0288, 0.5225, 0.2291], ["Br", "4a", 0.0152, 0.3838, 0.506], ["Br", "4a", 0.1731, 0.8166, 0.2961], ["Br", "4a", 0.2038, 0.8434, 0.6926]], "relaxed_in": "r²SCAN+rVV10", "starting_structure": "a guess, made by putting other elements into another crystal's structure, and relaxing or resizing it with learned potentials"}, "values": {"mean_charges_e": {"K": 0.86, "Ge": 0.98, "Br": -0.61}, "mean_basin_volumes_Å3": {"K": 22.1, "Ge": 19.2, "Br": 39.7}}, "ground_state": {"method": "r²SCAN+rVV10", "program": "our DFT code", "energy_above_hull_meV_per_atom": 0, "magnetic_order": "none"}, "run_times": {"this_property": ["Our DFT code, r²SCAN+rVV10 single point with Bader charges (20 atoms, 72 k-points): 25 s on 16 vCPUs (Intel Xeon)."]}}